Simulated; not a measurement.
{"formula": "Cm2O2S", "space_group": "P-3m1", "property": "orbital make-up of the electronic states", "method": {"name": "r²SCAN, with Löwdin's projections of the states", "program": "our DFT code", "known_error": "In our tests on 61 crystals, our DFT code and VASP agreed within 0.05 eV on a centre and 1 point on a share nine times in ten, but another choice of orbitals often changes a share by 10 to 60% of itself, and typically moves a centre by 0.1 eV, or by 0.3 for an early metal's d and 0.7 for a metal's p."}, "notes": ["Our DFT code projects the states on free atoms' orbitals, made orthogonal by Löwdin's method, and our own script averages over energy, so counts and shares are approximate.", "A shell's centre is the mean energy of the middle 80% of its filled states, over all its element's atoms, and its marks are the means around their 10% and 90% points. Its count includes its share of the bonds, so a formally empty shell has one too.", "What a shell has below the lowest energy that is counted, as in the 2s bands of N, O and F, is left out, so its count can be short.", "Energies are from the valence-band top, and states are counted down to −12 eV. A shell may have gaps between its marks, so its centre is a mean and needn't be a level. Weight in a distant band can pull a mark far out, and the centre too.", "In reality the 5f states of Cm are much changed by spin–orbit coupling and by correlation, which are left out, so their figures are only a rough guide.", "The shares of the highest filled and the lowest empty state are means over any states that are degenerate with them. Those within 0.3 eV can differ, since a flatter band nearby can outweigh that state.", "The rest of the states lies in shells that aren't named, such as most elements' outer s, or in no orbital, as between the atoms. At the lowest empty state it is so large that the named shells are a poor description. Most metals' empty p shells aren't projected on, so their neighbours' counts and shares take in part of that weight.", "The d shell of Cm is wide enough to take in part of the neighbours' states, so its weight in the filled states can be too high.", "The remaining notes are on the crystal's structure and ground state.", "Rough estimates, from structures that learned potentials relaxed, put some other structures of this formula higher, and DFT didn't calculate them.", "Nearly all the compounds of Cm from which the hull is built are copies of like elements' compounds, so a missing competing phase is likelier than usual.", "The gap in r²SCAN is typically 20 to 30% too narrow, by our tests.", "With spin–orbit coupling a gap in r²SCAN is usually too narrow, so it needn't be nearer the real one than the gap without.", "r²SCAN can choose the wrong magnetic order, or give one to a crystal that really has none."], "values": {"filled_shells": {"Cm 6d": {"electrons_per_atom": 1.4, "centre_eV": -3.07, "lower_mark_eV": -7.5, "upper_mark_eV": -1.1}, "Cm 5f": {"electrons_per_atom": 7.1, "centre_eV": -1.31, "lower_mark_eV": -2.5, "upper_mark_eV": -0.6}, "O 2p": {"electrons_per_atom": 4.8, "centre_eV": -2.94, "lower_mark_eV": -4.0, "upper_mark_eV": -0.9}, "S 3p": {"electrons_per_atom": 4.7, "centre_eV": -1.74, "lower_mark_eV": -3.3, "upper_mark_eV": -0.4}}, "shares_within_0.3_eV_of_the_valence_band_top_percent": {"Cm 5f": 43, "S 3p": 34, "O 2p": 17, "Cm 6d": 4, "the rest": 2}, "shares_within_0.3_eV_of_the_conduction_band_bottom_percent": {"Cm 5f": 46, "Cm 6d": 37, "O 2p": 5, "S 3p": 1, "the rest": 12}, "shares_of_the_highest_filled_state_percent": {"S 3p": 53, "Cm 5f": 32, "O 2p": 12, "Cm 6d": 2, "the rest": 1}, "shares_of_the_lowest_empty_state_percent": {"Cm 5f": 40, "Cm 6d": 18, "O 2p": 2, "the rest": 40}}, "structure": {"cell": {"a": 3.914, "c": 6.746}, "sites": [["Cm", "2d", "1/3", "2/3", 0.2795], ["O", "2d", "1/3", "2/3", 0.6283], ["S", "1a", 0, 0, 0]], "relaxed_in": "r²SCAN", "starting_structure": "a guess, made by putting other elements into another crystal's structure, with its cell estimated from like compounds, by learned potentials and a fit to DFT's volumes"}, "ground_state": {"method": "r²SCAN", "program": "our DFT code", "energy_above_hull_meV_per_atom": 0, "magnetic_order": "antiferromagnetic"}, "run_times": {"this_property": ["Our DFT code, r²SCAN single point with density of states (20 atoms, 4×4×4 k-mesh, 504-point k-mesh for the density of states, spin-polarised): 2.2 min on 16 vCPUs (Intel Xeon)."]}}